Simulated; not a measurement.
{"series": "Adsorption of NHx on Si(111), with one CH₃ on each top Si atom", "what_changes": "the number of H", "about": "These values are gathered from the members' own records, and the series may have further members that aren't given here. A pair of members is compared in the methods that have both. The methods disagree on it if two put it in opposite orders, each by more than any stated margin, and it's otherwise too close to tell if one is within that margin. Signs are counted likewise. A percentage is null where the mean size is within the margin. Agreement between methods doesn't show that they're right.", "quantities": [{"quantity": "adsorption energy, in eV", "methods_and_checks": ["Plane-wave PAW DFT, with one adsorbate in a periodic slab's cell. A learned potential proposed the poses, r²SCAN+rVV10 relaxed the best, and the other functionals took its lowest structure, which they relaxed again on metals and left as it was elsewhere, so another form may be lower in them. Each value is for the lowest structure found in which the adsorbate stays whole, counted from the clean slab and the free adsorbate, and is negative for binding. A member that reacted in every start, or in effect in its lowest structure, is missing. Reactions weren't searched for and no barrier was calculated, so a member with no remark on a lower product may be only metastable too. Members can also differ in their cell, as each one's coverage shows, and unlike surfaces in their slab's thickness and in how fully they're ended."], "members": [{"member": "N", "note": "0.9 per nm²; N bonded to the surface's Si at 1.73 Å, with 1 Si–Si bond of the slab opened, reaching below the outermost atoms; its class is unchecked against measurements", "r²SCAN+rVV10": -3.81, "rev-vdW-DF2": -4.1, "RPBE-D3": -3.67, "HSE06-D3": -3.72, "ωB97M-V": -3.74}, {"member": "NH2", "note": "0.9 per nm²; N bonded to the surface's Si at 1.73 Å, with 1 Si–Si bond of the slab opened; the search also met a lower product of a reaction, at -0.70 eV in r²SCAN+rVV10; that product may have a partly filled band, so its energy may depend more than usual on the coverage; its class is unchecked against measurements; its own record has a doubt", "r²SCAN+rVV10": -0.3, "rev-vdW-DF2": -0.38, "RPBE-D3": -0.11, "HSE06-D3": -0.28, "ωB97M-V": -0.32}, {"member": "NH3", "note": "0.9 per nm²; no bond to the surface; its class is unchecked against measurements", "r²SCAN+rVV10": -0.13, "rev-vdW-DF2": -0.12, "RPBE-D3": -0.13, "HSE06-D3": -0.13, "ωB97M-V": -0.14}], "agreement": {"margin": 0.05, "all methods": {"on_each_member's_sign": {"agree": 3, "disagree": 0}, "on_each_pair's_order": {"agree": 2, "disagree": 0, "too_close_to_tell": 1}}, "rev-vdW-DF2 against r²SCAN+rVV10": {"on_each_member's_sign": {"agree": 3, "disagree": 0}, "on_each_pair's_order": {"agree": 3, "disagree": 0}, "mean_difference": -0.12, "mean_absolute_difference_as_percent_of_the_mean_size": 9.0, "mean_absolute_difference_in_changes_between_members_as_percent_of_their_mean_size": 8.2}, "RPBE-D3 against r²SCAN+rVV10": {"on_each_member's_sign": {"agree": 3, "disagree": 0}, "on_each_pair's_order": {"agree": 2, "disagree": 0, "too_close_to_tell": 1}, "mean_difference": 0.11, "mean_absolute_difference_as_percent_of_the_mean_size": 7.8, "mean_absolute_difference_in_changes_between_members_as_percent_of_their_mean_size": 5.2}, "HSE06-D3 against r²SCAN+rVV10": {"on_each_member's_sign": {"agree": 3, "disagree": 0}, "on_each_pair's_order": {"agree": 3, "disagree": 0}, "mean_difference": 0.0367, "mean_absolute_difference_as_percent_of_the_mean_size": 2.6, "mean_absolute_difference_in_changes_between_members_as_percent_of_their_mean_size": 2.4}, "ωB97M-V against r²SCAN+rVV10": {"on_each_member's_sign": {"agree": 3, "disagree": 0}, "on_each_pair's_order": {"agree": 3, "disagree": 0}, "mean_difference": 0.0133, "mean_absolute_difference_as_percent_of_the_mean_size": 2.4, "mean_absolute_difference_in_changes_between_members_as_percent_of_their_mean_size": 2.4}}}]}